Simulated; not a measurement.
{"material": "Fd-3m CoCr₂O₄(110) on Cmcm Sr₂Ta₂O₇(010)", "family": "junctions of semiconductors and insulators", "design": {"substrate": "Sr2Ta2O7", "film": "CoCr2O4", "fit": 1}, "method": "One abrupt interface between two stoichiometric slabs in vacuum, at 0 K, with the film strained to the substrate. Indices are on the axes of each space group's standard setting. Each crystal was relaxed beforehand in r²SCAN+rVV10 in VASP. The learned potential PET-MAD ranked its faces and endings, and with D3 chose the arrangement, and but for magnetic metals and some other magnets set the film's thinning and inner displacements and each slab's far face, which DFT holds as they are. r²SCAN+rVV10 in our DFT code (PAW, 480 eV, dipole correction) relaxed up to 6 Å on each side of the interface, and the same atoms of each slab alone, for up to three pairs of endings. The values are those of the pair with the highest work of separation less the cost of its two cuts, which is the potential's less what the bare slabs gain in DFT. Band edges are those of the unstrained bulk crystals in HSE06, plus any spin–orbit shift from r²SCAN in VASP, lined up by the atoms' potentials in each slab's middle, and followed to the interface along any field there.", "check_against_measurements": {"summary": "The valence offsets were compared with published measurements on 103 pairs, whatever face was measured, and the conduction offsets on 40, many of them derived from measured gaps. They were 0.91 and 0.93 eV off (root mean square). Half of the valence offsets were within 0.38 eV, but 19 missed by over 1 eV, and the worst by 3.9 eV. Sorted afterwards, those with a face that is said to be made neutral by a partly filled plane, or with a warning of a field, did no better than predicting no change, and those with a gap of over 6 eV were about 1.2 eV off. The work and the dipole are unchecked. About a fifth of the library was added after this comparison: most of its magnets, ordered alloys and semimetals, every crystal of over 24 atoms, and those with Pr, Nd or a noble gas.", "properties": {"valence offset": {"bar": "missed, with a mean error in a change of 0.92 eV, against a bar of 0.35 and 1.76 for predicting no change", "least_change_taken_as_resolved": "0.95 eV"}, "conduction offset": {"bar": "missed, with a mean error in a change of 0.70 eV, against a bar of 0.35 and 1.42 for predicting no change", "least_change_taken_as_resolved": "0.95 eV"}}}, "known_limit": "Our DFT code often warns that a k-mesh, which is shifted off Γ, lacks the crystal's symmetry. For 107 bulk crystals with that warning, the HSE06 gaps were within 0.1 eV of VASP's. Its effect on the slabs is untested.", "warnings": ["HSE06 can miss a magnet's gap by over 1 eV. It makes those of iron(III)'s and chromium(III)'s oxides too wide, and those of manganese(II)'s compounds too narrow.", "Nothing tests how far the two crystals would react in time, or whether this interface could be grown. Other faces, endings or oxygen contents can give very different values."], "caution": "Some of these results are doubtful; see the notes after them.", "substrate": {"formula": "Sr2Ta2O7", "space_group": "Cmcm", "lattice_lengths_A": [3.955, 27.185, 5.689], "face": "(010)", "cells_in_the_ending": 1, "outer_planes_before_relaxing": "SrO₂, TaO at 1.6 Å", "on_the_relaxed_bare_face": "each element's outermost atom lies at a depth of 0.0 Å for O, 0.5 Å for Sr and 1.2 Å for Ta", "hse06_gap_eV": 4.36, "r2scan_rvv10_gap_without_spin_orbit_coupling_eV": 3.43, "spin_orbit_coupling_included": true, "bare_ionisation_energy_eV": 7.55, "bare_electron_affinity_eV": 3.19}, "film": {"formula": "CoCr2O4", "space_group": "Fd-3m", "lattice_lengths_A": [8.302, 8.302, 8.302], "face": "(110)", "cells_in_the_ending": 1, "outer_planes_before_relaxing": "CrO₂, Co₂Cr₂O₄ at 1.6 Å, Cr₂O₄ at 3.1 Å (the cut goes through a plane of Cr₂O₄, and leaves it partly filled, with CrO₂)", "on_the_relaxed_bare_face": "each element's outermost atom lies at a depth of 0.0 Å for O, 0.3 Å for Cr and 1.5 Å for Co", "note": "The lattice lengths are the unstrained crystal's, and the bare levels the strained film's.", "hse06_gap_eV": 3.85, "r2scan_rvv10_gap_without_spin_orbit_coupling_eV": 1.65, "spin_orbit_coupling_included": false, "bare_ionisation_energy_eV": 6.65, "bare_electron_affinity_eV": 2.79}, "fit": "1 cell of CoCr₂O₄(110) on 2 of Sr₂Ta₂O₇(010), with [1-10] along [001], in 45.0 Å² and 186 atoms; the film is strained by −3.1% and −4.7% in the plane and +3.8% along its normal", "values": {"valence_offset_eV": 2.24, "conduction_offset_eV": 1.73, "work_of_separation_J_per_m2": 1.26, "shortest_distance_across_A": 2.02, "interface_dipole_eV": 1.34, "alignment": "staggered (type II), with the lower conduction edge in Sr₂Ta₂O₇ and the higher valence edge in CoCr₂O₄"}, "standard_errors": {}, "definitions": {"valence_offset_eV": "The film's valence edge less the substrate's.", "conduction_offset_eV": "The film's conduction edge less the substrate's.", "work_of_separation_J_per_m2": "The energy to part the interface into two relaxed slabs, with the film still strained.", "shortest_distance_across_A": "The shortest distance between an atom of the substrate and one of the film.", "interface_dipole_eV": "How far joining raises the film's levels against the substrate's, from where a common vacuum level puts them."}, "search": ["the learned potential PET-MAD, with D3's dispersion, relaxed 32 placings, and has a work of separation of 1.14 J/m² for this one", "Sr₂Ta₂O₇ ends, before relaxing and in one cell of its face, in SrO₂, TaO at 1.6 Å", "CoCr₂O₄ ends, before relaxing and in one cell of its face, in CrO₂, Co₂Cr₂O₄ at 1.6 Å, Cr₂O₄ at 3.1 Å (the cut goes through a plane of Cr₂O₄, and leaves it partly filled, with CrO₂)", "the potential has no spin, and was given Zn in place of Co and Ga in place of Cr"], "other_endings": [], "bonding": "shortest distance across 2.02 Å (Cr–O, the film's atom first); contacts within 1.17 times their covalent radii and 0.7 Å of both atoms' shortest: Cr–O 2.2 per nm² at 2.02 Å, O–Sr 4.4 per nm² at 2.37–2.42 Å", "magnetism": ["bulk CoCr₂O₄ is ferrimagnetic, with 2.6 µB on Co (opposed) and 2.8 µB on Cr and 3.0 µB for each formula unit, which came lowest from 7 collinear starts in VASP's r²SCAN before it was relaxed, by 5 meV for each magnetic atom; longer and non-collinear orders weren't tried, and the real crystal's may differ", "in our DFT code's spheres, which differ from VASP's, its magnetic atoms nearest the interface have 2.3 µB on Cr, against 2.1 µB on Cr at the bare face; inside the slab they have 2.3 to 2.4 µB on Cr and 2.3 µB on Co", "with spins started as in the bulk, the joined cell has 42.0 µB, and its parts 42.0"], "moments_of_the_structures_atoms_bohr_magnetons": [0.0, -0.0, -0.0, 0.0, 0.0, -0.0, -0.0, -0.0, 0.0, -0.0, 0.0, -0.0, 0.0, 0.0, -0.0, 0.0, -0.0, 0.0, -0.0, 0.0, 0.0, -0.0, -0.0, -0.0, -0.0, -0.0, 0.0, -0.0, -0.0, -0.0, -0.0, 0.0, 0.0, 0.0, -0.0, 0.0, 0.0, 0.0, 0.0, 0.0, 0.01, -0.0, 0.0, -0.0, 0.0, 0.0, 0.0, 0.0, 0.0, 0.0, -0.0, 0.0, -0.0, -0.0, -0.0, -0.0, 0.0, 0.0, -0.0, -0.0, 0.0, 0.0, -0.0, -0.0, 0.0, -0.0, -0.0, -0.0, -0.0, -0.0, 0.0, 0.0, -0.0, -0.0, 0.0, 0.0, 0.0, 0.0, 0.0, 0.0, 0.0, -0.0, 0.0, 0.0, 0.0, -0.0, -0.0, 0.0, -0.11, 2.07, 0.07, -2.33, -2.24, 2.25, 2.24, -0.05, -0.05, -0.05, -0.05, -0.05, -0.01, 2.31, 2.32, 0.01, -0.04, -2.34, -2.33, 2.33, 2.33, -0.05, -0.03, -0.05, -0.03, -0.02, -0.02, 2.35, 2.35, -0.02, -0.02, -2.33, -2.33, 2.33, 2.35, -0.04, -0.04, -0.03, -0.03, -0.02, -0.02, 2.35, 2.35, -0.02, -0.02, -2.33, -2.33, 2.33, 2.35, -0.04, -0.04, -0.03, -0.03, -0.02, -0.02, 2.35, 2.35, -0.02, -0.02, -2.33, -2.33, 2.33, 2.35, -0.04, -0.04, -0.03, -0.03, -0.02, -0.02, 2.35, 2.35, -0.02, -0.02, -2.34, -2.35, 2.34, 2.35, -0.05, -0.04, -0.04, -0.03, -0.03, -0.02, 2.35, 2.23, -0.02, -0.05, -2.39, -2.38, 2.24, 2.4, -0.04, -0.07, -0.04, -0.12, 0.05, 2.29, -0.09], "structure": {"cell_A": [[0.0, 5.689, 0.0], [-7.91, 0.0, 0.0], [0.0, 0.0, 61.44]], "symbols": "Sr O O Ta O O O Ta Sr O O O O Sr Ta O O O Ta O O Sr Sr O O Ta O O O Ta Sr O O O O Sr Ta O O O Ta O O Sr Sr O O Ta O O O Ta Sr O O O O Sr Ta O O O Ta O O Sr Sr O O Ta O O O Ta Sr O O O O Sr Ta O O O Ta O O Sr O Cr O Co Co Cr Cr O O O O O O Cr Cr O O Co Co Cr Cr O O O O O O Cr Cr O O Co Co Cr Cr O O O O O O Cr Cr O O Co Co Cr Cr O O O O O O Cr Cr O O Co Co Cr Cr O O O O O O Cr Cr O O Co Co Cr Cr O O O O O O Cr Cr O O Co Co Cr Cr O O O O O Cr O", "substrate_atoms": 88, "positions_from_the_learned_potential_A": [[-3.95, 4.26, 7.14], [-1.98, 2.86, 6.64], [-1.98, 5.66, 6.65], [-1.98, 1.42, 7.75], [-3.95, 1.42, 8.12], [-1.98, 2.82, 9.48], [-1.98, 0.03, 9.48], [-1.97, 4.27, 10.71], [-3.95, 1.42, 10.72], [-3.95, 4.27, 10.92], [-1.98, 2.84, 12.2], [-1.98, 0.0, 12.2], [-0.0, 1.42, 13.48], [-0.0, 4.27, 13.65], [-1.98, 1.42, 13.7], [-1.98, 2.89, 14.9], [-1.98, 5.64, 14.9], [-0.0, 4.27, 16.26], [-1.98, 4.27, 16.55], [-1.98, 2.91, 17.82], [-1.98, 5.63, 17.82], [-0.0, 1.42, 17.99], [-1.98, 4.27, 20.0], [-3.95, 2.78, 20.17], [-3.95, 0.06, 20.17], [-3.95, 1.42, 21.44], [-1.98, 1.42, 21.73], [-0.0, 2.8, 23.09], [-0.0, 0.05, 23.09], [-3.95, 4.27, 24.29], [-1.98, 1.42, 24.34], [-1.98, 4.27, 24.51], [-3.95, 2.84, 25.79], [-3.95, 0.0, 25.79], [-1.98, 1.34, 27.08], [-1.98, 4.3, 27.26], [-3.96, 1.44, 27.29], [-3.83, 2.83, 28.57], [-4.06, 5.61, 28.47], [-2.0, 4.56, 29.86], [-3.97, 4.39, 30.2], [-0.16, 2.96, 31.34], [-7.76, 0.08, 31.3], [-1.91, 1.37, 30.94], [-7.91, 4.26, 7.14], [-5.93, 2.86, 6.64], [-5.93, 5.66, 6.65], [-5.93, 1.42, 7.75], [-7.91, 1.42, 8.12], [-5.94, 2.82, 9.48], [-5.93, 0.03, 9.48], [-5.93, 4.27, 10.71], [-7.9, 1.42, 10.72], [-7.91, 4.27, 10.92], [-5.93, 2.84, 12.2], [-5.93, 0.0, 12.2], [-3.95, 1.42, 13.48], [-3.95, 4.27, 13.65], [-5.93, 1.42, 13.7], [-5.93, 2.89, 14.9], [-5.93, 5.64, 14.9], [-3.95, 4.27, 16.26], [-5.93, 4.27, 16.55], [-5.93, 2.91, 17.82], [-5.93, 5.63, 17.82], [-3.95, 1.42, 17.99], [-5.93, 4.27, 20.0], [0.0, 2.78, 20.17], [0.0, 0.06, 20.17], [0.0, 1.42, 21.44], [-5.93, 1.42, 21.73], [-3.95, 2.8, 23.09], [-3.95, 0.05, 23.09], [0.0, 4.27, 24.29], [-5.93, 1.42, 24.34], [-5.93, 4.27, 24.51], [0.0, 2.84, 25.79], [0.0, 0.0, 25.79], [-5.93, 1.51, 27.09], [-5.95, 4.26, 27.25], [-0.0, 1.44, 27.28], [-0.12, 2.87, 28.51], [-7.81, 5.64, 28.45], [-5.91, 4.06, 29.87], [-0.0, 4.35, 30.2], [-3.78, 3.0, 31.46], [-4.11, 0.12, 31.3], [-6.02, 1.71, 31.11], [-2.16, 2.62, 54.8], [-3.82, 2.61, 54.32], [-5.69, 2.6, 54.33], [-1.01, 2.6, 53.3], [-2.94, 5.44, 52.71], [-5.98, 1.28, 52.9], [-5.98, 3.92, 52.89], [-4.02, 3.94, 52.93], [-7.79, 4.11, 52.92], [-4.01, 1.26, 52.94], [-7.79, 1.09, 52.92], [-5.76, 2.6, 51.51], [-5.89, 5.45, 51.69], [-7.87, 5.45, 51.55], [-3.87, 2.6, 51.37], [-1.98, 2.6, 51.3], [-1.84, 5.45, 51.23], [-4.98, 5.45, 49.94], [-6.83, 2.6, 49.87], [-1.87, 4.01, 49.91], [-1.87, 1.2, 49.9], [-7.87, 1.02, 49.92], [-3.83, 1.3, 49.89], [-7.87, 4.19, 49.92], [-3.83, 3.9, 49.9], [-1.84, 5.44, 48.54], [-1.95, 2.61, 48.54], [-3.87, 2.6, 48.39], [-7.83, 5.45, 48.39], [-5.9, 5.45, 48.23], [-5.79, 2.6, 48.23], [-0.97, 2.59, 46.86], [-2.82, 5.46, 46.86], [-5.85, 1.18, 46.86], [-5.85, 4.02, 46.86], [-3.91, 3.89, 46.86], [-7.79, 4.16, 46.86], [-3.93, 1.33, 46.86], [-7.77, 1.03, 46.86], [-5.79, 2.6, 45.5], [-5.9, 5.45, 45.5], [-7.83, 5.45, 45.34], [-3.87, 2.6, 45.34], [-1.95, 2.61, 45.19], [-1.84, 5.44, 45.19], [-4.93, 5.44, 43.82], [-6.77, 2.61, 43.82], [-1.89, 4.02, 43.82], [-1.89, 1.18, 43.82], [-7.87, 1.05, 43.82], [-3.83, 1.31, 43.82], [-7.88, 4.18, 43.82], [-3.81, 3.87, 43.82], [-1.84, 5.44, 42.45], [-1.95, 2.61, 42.45], [-3.87, 2.6, 42.3], [-7.83, 5.45, 42.3], [-5.9, 5.45, 42.14], [-5.79, 2.6, 42.14], [-0.97, 2.59, 40.77], [-2.82, 5.46, 40.77], [-5.85, 1.18, 40.77], [-5.85, 4.02, 40.77], [-3.91, 3.89, 40.77], [-7.79, 4.16, 40.77], [-3.93, 1.33, 40.77], [-7.77, 1.03, 40.77], [-5.79, 2.6, 39.4], [-5.9, 5.45, 39.4], [-7.83, 5.45, 39.25], [-3.87, 2.6, 39.25], [-1.95, 2.61, 39.1], [-1.84, 5.44, 39.1], [-4.96, 5.45, 37.71], [-6.85, 2.6, 37.79], [-1.9, 4.03, 37.73], [-1.87, 1.18, 37.71], [-7.87, 1.0, 37.72], [-3.83, 1.31, 37.77], [-7.89, 4.18, 37.72], [-3.83, 3.9, 37.75], [-1.88, 5.44, 36.33], [-1.97, 2.61, 36.35], [-3.87, 2.61, 36.31], [-7.89, 5.35, 36.1], [-5.9, 5.37, 35.98], [-5.77, 2.7, 36.16], [-0.95, 2.52, 34.54], [-2.73, 5.67, 34.58], [-5.97, 1.27, 34.9], [-5.92, 3.94, 34.7], [-3.9, 4.05, 34.48], [-7.77, 4.06, 34.66], [-4.09, 1.31, 34.89], [-7.74, 1.0, 34.77], [-5.71, 2.51, 33.37], [-3.77, 2.54, 33.36], [-2.17, 1.57, 33.32]], "relaxed_positions_A": [[-3.95, 4.26, 7.14], [-1.98, 2.86, 6.64], [-1.98, 5.66, 6.65], [-1.98, 1.42, 7.75], [-3.95, 1.42, 8.12], [-1.98, 2.82, 9.48], [-1.98, 0.03, 9.48], [-1.97, 4.27, 10.71], [-3.95, 1.42, 10.72], [-3.95, 4.27, 10.92], [-1.98, 2.84, 12.2], [-1.98, 0.0, 12.2], [0.0, 1.42, 13.48], [0.0, 4.27, 13.65], [-1.98, 1.42, 13.7], [-1.98, 2.89, 14.9], [-1.98, 5.64, 14.9], [0.0, 4.27, 16.26], [-1.98, 4.27, 16.55], [-1.98, 2.91, 17.82], [-1.98, 5.63, 17.82], [0.0, 1.42, 17.99], [-1.98, 4.27, 20.0], [-3.95, 2.78, 20.17], [-3.95, 0.06, 20.17], [-3.95, 1.42, 21.44], [-1.98, 1.42, 21.73], [0.0, 2.8, 23.09], [0.0, 0.05, 23.09], [-3.95, 4.27, 24.29], [-1.98, 1.42, 24.34], [-1.98, 4.27, 24.51], [-3.95, 2.84, 25.79], [-3.95, 0.0, 25.79], [-1.98, 1.36, 27.09], [-1.99, 4.3, 27.27], [-3.96, 1.45, 27.3], [-3.88, 2.87, 28.55], [-4.06, 5.67, 28.52], [-2.01, 4.53, 29.86], [-3.97, 4.38, 30.25], [-0.14, 2.91, 31.3], [-7.78, 0.06, 31.3], [-1.88, 1.36, 30.85], [-7.91, 4.26, 7.14], [-5.93, 2.86, 6.64], [-5.93, 5.66, 6.65], [-5.93, 1.42, 7.75], [-7.91, 1.42, 8.12], [-5.94, 2.82, 9.48], [-5.93, 0.03, 9.48], [-5.93, 4.27, 10.71], [-7.9, 1.42, 10.72], [-7.91, 4.27, 10.92], [-5.93, 2.84, 12.2], [-5.93, 0.0, 12.2], [-3.95, 1.42, 13.48], [-3.95, 4.27, 13.65], [-5.93, 1.42, 13.7], [-5.93, 2.89, 14.9], [-5.93, 5.64, 14.9], [-3.95, 4.27, 16.26], [-5.93, 4.27, 16.55], [-5.93, 2.91, 17.82], [-5.93, 5.63, 17.82], [-3.95, 1.42, 17.99], [-5.93, 4.27, 20.0], [0.0, 2.78, 20.17], [0.0, 0.06, 20.17], [0.0, 1.42, 21.44], [-5.93, 1.42, 21.73], [-3.95, 2.8, 23.09], [-3.95, 0.05, 23.09], [0.0, 4.27, 24.29], [-5.93, 1.42, 24.34], [-5.93, 4.27, 24.51], [0.0, 2.84, 25.79], [0.0, 0.0, 25.79], [-5.93, 1.5, 27.09], [-5.94, 4.27, 27.27], [-0.0, 1.44, 27.27], [-0.09, 2.88, 28.5], [-7.82, 5.66, 28.47], [-5.92, 4.12, 29.86], [-0.01, 4.33, 30.2], [-3.82, 2.93, 31.41], [-4.11, 0.12, 31.39], [-6.04, 1.62, 30.78], [-2.29, 2.13, 54.6], [-3.96, 2.12, 54.11], [-5.83, 2.11, 54.12], [-1.14, 2.11, 53.09], [-3.08, 4.95, 52.51], [-6.12, 0.79, 52.69], [-6.12, 3.43, 52.69], [-4.15, 3.45, 52.72], [-7.92, 3.62, 52.71], [-4.15, 0.77, 52.74], [-7.92, 0.6, 52.71], [-5.9, 2.11, 51.3], [-6.03, 4.96, 51.49], [-8.0, 4.96, 51.34], [-4.0, 2.11, 51.16], [-2.11, 2.11, 51.09], [-1.98, 4.96, 51.03], [-5.11, 4.96, 49.73], [-6.96, 2.11, 49.67], [-2.01, 3.52, 49.7], [-2.01, 0.7, 49.7], [-8.0, 0.53, 49.71], [-3.96, 0.81, 49.69], [-8.0, 3.7, 49.71], [-3.96, 3.41, 49.69], [-1.97, 4.95, 48.33], [-2.08, 2.12, 48.33], [-4.01, 2.11, 48.18], [-7.96, 4.96, 48.18], [-6.04, 4.96, 48.03], [-5.93, 2.11, 48.03], [-1.11, 2.1, 46.66], [-2.95, 4.97, 46.66], [-5.98, 0.69, 46.66], [-5.98, 3.53, 46.66], [-4.05, 3.4, 46.66], [-7.92, 3.67, 46.66], [-4.06, 0.84, 46.66], [-7.9, 0.54, 46.66], [-5.93, 2.11, 45.29], [-6.04, 4.96, 45.29], [-7.96, 4.96, 45.14], [-4.01, 2.11, 45.13], [-2.08, 2.12, 44.98], [-1.97, 4.95, 44.98], [-5.06, 4.95, 43.61], [-6.9, 2.12, 43.61], [-2.03, 3.53, 43.61], [-2.03, 0.69, 43.61], [-8.0, 0.56, 43.61], [-3.96, 0.82, 43.61], [-8.02, 3.69, 43.61], [-3.95, 3.38, 43.61], [-1.97, 4.95, 42.24], [-2.08, 2.12, 42.24], [-4.01, 2.11, 42.09], [-7.96, 4.96, 42.09], [-6.04, 4.96, 41.94], [-5.93, 2.11, 41.94], [-1.11, 2.1, 40.57], [-2.95, 4.97, 40.57], [-5.98, 0.69, 40.57], [-5.98, 3.53, 40.57], [-4.05, 3.4, 40.57], [-7.92, 3.67, 40.57], [-4.06, 0.84, 40.57], [-7.9, 0.54, 40.57], [-5.93, 2.11, 39.2], [-6.04, 4.96, 39.2], [-7.96, 4.96, 39.05], [-4.01, 2.11, 39.04], [-2.08, 2.12, 38.89], [-1.97, 4.95, 38.89], [-5.08, 4.96, 37.51], [-6.92, 2.09, 37.54], [-2.03, 3.53, 37.54], [-2.02, 0.68, 37.52], [-7.99, 0.51, 37.52], [-3.97, 0.85, 37.53], [-8.0, 3.66, 37.56], [-3.97, 3.4, 37.53], [-2.01, 4.94, 36.16], [-2.06, 2.11, 36.18], [-3.99, 2.12, 36.03], [-7.98, 4.86, 35.97], [-6.03, 4.89, 35.83], [-5.92, 2.13, 35.86], [-1.09, 2.01, 34.44], [-2.85, 5.07, 34.41], [-6.1, 0.69, 34.59], [-6.02, 3.47, 34.47], [-3.95, 3.37, 34.37], [-7.9, 3.53, 34.6], [-4.15, 0.76, 34.66], [-7.89, 0.52, 34.66], [-5.87, 2.01, 33.16], [-3.91, 1.86, 33.12], [-2.19, 1.11, 33.18]], "largest_force_eV_per_A": 0.258}, "notes_on_the_results": {"warnings": ["The slab of CoCr₂O₄ carries a field, by which its levels are put 0.13 eV higher at the interface than in its middle. The values are less sure for that.", "Alone, the slab of CoCr₂O₄ has states deep in its gap, as a face that isn't fully reconstructed does. Its bare levels, the dipole and the work may therefore be far from a real surface's, and so may the line-up where the crystals hardly bond.", "Relaxation hadn't settled in the joined cell (0.26 eV/Å)."]}, "run_times": ["structure search with the learned potential PET-MAD and D3 (186 atoms): 563 s on 16 vCPUs (AMD EPYC).", "r²SCAN+rVV10 potentials and edges of a bulk crystal in our DFT code, 2 runs (14 to 22 atoms): 7 to 11 s each on 16 vCPUs (AMD EPYC).", "HSE06 band edges of a bulk crystal in our DFT code (22 atoms): 16 s on 60 vCPUs (Intel Xeon).", "HSE06 band edges of a bulk crystal in our DFT code (14 atoms): 33 s on 16 vCPUs (AMD EPYC).", "r²SCAN+rVV10 relaxation of a slab in our DFT code, 5 runs (88 to 186 atoms): 142 to 4,703 s each on 16 vCPUs (AMD EPYC, Intel Xeon).", "r²SCAN+rVV10 single point of a slab in our DFT code (186 atoms): 983 s on 60 vCPUs (Intel Xeon).", "r²SCAN+rVV10 single point of a slab in our DFT code, 2 runs (88 to 98 atoms): 114 to 807 s each on 16 vCPUs (Intel Xeon)."]}